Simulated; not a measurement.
{"property": "local vibrational modes of a defect", "host": "α-Al₂O₃", "formula": "Al2O3", "defect": "Be on a site of Al", "symbol": "Be_Al", "charge": "-1", "space_group_of_the_host": "R-3c", "series": ["Local modes of an atom on a site of Al in α-Al₂O₃", "Local modes of Be_Al in α-Al₂O₃, by charge", "Local modes of Be_Al(-1) across hosts"], "method": "Every value is calculated by DFT, and not measured, in the plane-wave PAW program VASP 6.6.1, and is in the meta-GGA r²SCAN unless it's under another method's name. The cell has 80 sites, on the lattice of r²SCAN in our DFT code, with one mean-value k-point, a cutoff of 500 eV and the PAW files Al, Be and O_GW_new. Its charge has a uniform background, and its forces no correction for that. Each run began with a rough one in PBEsol, from neutral atoms, whose mismatch in charge can set off a BRMIX warning there. The form and spin that it starts from were the lowest at this charge in HSE06, in a search of many sites, shapes and spins in our DFT code, on an earlier build, in which this charge is stable for some Fermi levels. That leaves out states whose carrier spreads into the host's bands. Such a search misses a lower form in about 4% of cases. r²SCAN relaxed that start, and moved the light atom (Be#1) by ±0.02 Å along three axes. The other force constants began as the perfect supercell's in r²SCAN, with guessed springs for new bonds. Those that a local mode needs were then calculated, by further moves along it, until at least 95% of it lay along calculated moves. That analysis is by our own code. To compare methods, the screened hybrid HSE06 and the GGAs PBEsol and RPBE were each set to relax the defect in that cell, and to move one light atom there along its stiffest axis. All keep that one lattice. Each method's own would change its values. There is no dispersion term, spin–orbit coupling, temperature or zero-point expansion of the lattice.", "lab_check": "For modes of heavier atoms, r²SCAN passed a check against 45 measured lines in semiconductors, with none in an oxide. It found no mode for one. Its harmonic values of the rest were 2.0% off on average and 9% at worst, and its changes between defects in one host were 8% off, with the right sign in 269 of the 270 that were over 3%. HSE06 was about 2% off, and PBEsol and RPBE 3 to 4% too low. Over both H and heavier atoms, 45 isotope shifts were 4.6% off. Most of the measured lines were read in abstracts, reviews and tables, and no mode in a gap of the host's bands was among them.", "known_error": "In 95 defects in oxides, nitrides and other crystals with wide gaps, a cell of about twice this size changed local modes by 0.5% on average and 2.6% at most, but for one that relaxed otherwise. A 2×2×2 k-mesh changed those of about 120 defects by 0.2% on average and 3% at most. Harder PAW files at 950 eV changed 115 defects' modes by 0.5% on average and 7% at most. Moving every atom changed three defects' by at most 0.2%. A mode near a band's edge can count as local in one cell and not in another, and one can be missed if it's weakly localised, above all in a gap, or if it lies mostly on a displaced neighbour. Under 1,000 cm⁻¹ HSE06's values, which come from its forces, are now and then rough. ", "definitions": "A local mode here lies outside the perfect crystal's phonon bands (over 1% above their top, or in a gap and 2.5% clear of them), and has at least 30% of its kinetic energy on the light atoms and their neighbours. The defect's other atoms may have modes of their own, which are given apart, and only where they were calculated and lie over 2% above the bands. The point group is that of the atoms within about 3 Å of the defect, to 0.05 Å. Modes that it makes degenerate are given as one, at their mean, since the cell's shape and its k-points can split them, and can lower the point group too. Wavenumbers are harmonic unless they're called anharmonic, and are for each element's commonest isotope. Whether a mode shows in infrared absorption or Raman scattering isn't calculated. A light atom's force constants and own wavenumbers are with every other atom held, along its three principal axes, and aren't lines of a spectrum. Its quartiles are those of the wavenumbers among which its kinetic energy along that axis is shared once all atoms move. Inside the host's bands these are rough, since they rest mostly on the perfect crystal's force constants, and are no sharp lines. A small v is a vacancy.", "structure_in_r²SCAN": {"shape": "One Be lies 0.58 Å from a 6-fold site of Al, with 3 O at 1.63 Å.", "point_group": "C3", "atoms_Å": {"Be#1": "0.000 0.000 0.000", "O#2": "-0.701 1.437 0.298", "O#3": "1.595 -0.113 0.298", "O#4": "-0.895 -1.325 0.299"}, "largest_force_left_eV/Å": 0.007}, "electrons_in_r²SCAN": {"net_spin_μB": 0, "least_gap_within_one_spin_at_the_k_point_eV": 7.7, "energies_of_other_net_spins_above_it_unrelaxed_eV": {"2 μB": 7.89}}, "top_of_the_host's_phonon_bands_in_r²SCAN": "877 cm⁻¹, from the force constants of a perfect cell of 190 sites. Those lack the long-range field of the longest longitudinal optical waves, which may lie higher, or in a gap. Without that field a gap among the optical bands can also close, and a mode in it then isn't listed.", "local_modes": "In r²SCAN none was found about Be#1, whose motion is shared among the host's own modes, or only weakly localised.", "light_atoms_in_r²SCAN": [{"atom": "Be#1", "neighbours_Å": {"O#2": 1.626, "O#3": 1.627, "O#4": 1.627}, "principal_axes": [{"axis": "-0.78 0.63 0.00", "force_constant_eV/Å²": 16.4, "own_wavenumber_cm⁻¹": 703, "quartiles_cm⁻¹": [570, 720, 880]}, {"axis": "0.63 0.78 0.00", "force_constant_eV/Å²": 16.3, "own_wavenumber_cm⁻¹": 702, "quartiles_cm⁻¹": [570, 720, 880]}, {"axis": "0.00 0.00 1.00", "force_constant_eV/Å²": 4.71, "own_wavenumber_cm⁻¹": 377, "quartiles_cm⁻¹": [220, 260, 420]}]}], "own_wavenumber_of_Be#1_along_its_stiffest_axis": {"by_method_cm⁻¹": {"r²SCAN": 703, "HSE06": 715, "PBEsol": 662, "RPBE": 675}, "methods'_range_as_%_of_their_mean": 7.7}, "bonds_by_method_Å": {"mean from Be#1 to O#2, O#3 and O#4": {"r²SCAN": 1.626, "HSE06": 1.623, "PBEsol": 1.648, "RPBE": 1.642}}, "host_crystal": {"primitive_cell_Å": ["-4.7596 0.0000 0.0000", "2.3798 -4.1219 0.0000", "-2.3798 1.3740 4.3321"], "supercell_matrices": {"80 sites": [[-2, -2, 0], [-2, 0, 0], [0, 0, -2]]}}, "run_times": ["r²SCAN relaxation, force constants and local modes, in VASP, in the small cell (80 atoms): 2,218 s on 16 vCPUs (Intel Xeon).", "HSE06 relaxation and displacements, in VASP, in the small cell (80 atoms): 677 s on 16 vCPUs (AMD EPYC).", "PBEsol relaxation and displacements, in VASP, in the small cell (80 atoms): 178 s on 16 vCPUs (Intel Xeon).", "RPBE relaxation and displacements, in VASP, in the small cell (80 atoms): 150 s on 16 vCPUs (Intel Xeon).", "r²SCAN single point at another spin, in VASP, in the small cell (80 atoms): 227 s on 16 vCPUs (AMD EPYC)."]}